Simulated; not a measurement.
{"formula": "Y2RuAl4Ge2", "space_group": "I4/mmm", "property": "Bader charges", "method": {"name": "r²SCAN, with Bader's analysis of the density", "program": "our DFT code", "known_error": "In our tests on over 100 crystals, our DFT code's and VASP's mean charges of an element differed by 0.01 e in the median, and by about 0.3 e at most, in perchlorates, where our DFT code's match a calculation with all the electrons."}, "notes": ["A Bader charge is not an oxidation state: in a salt it's usually smaller, and in an alloy it also counts how the atoms share the space.", "Our own script averages the atoms' charges, and gives any maximum of the density on a bond between two like atoms of a non-metal or metalloid to those atoms.", "Electrons between the atoms, as in an electride, count as an atom's unless the density has a maximum there."], "structure": {"cell": {"a": 4.183, "c": 19.75}, "sites": [["Y", "4e", 0, 0, 0.184], ["Ru", "2a", 0, 0, 0], ["Al", "8g", 0, 0.5, 0.0675], ["Ge", "4e", 0, 0, 0.3355]], "relaxed_in": "r²SCAN", "starting_structure": "a guess, made by putting other elements into another crystal's structure, and relaxing or resizing it with learned potentials"}, "values": {"mean_charges_e": {"Y": 1.57, "Ru": -4.93, "Al": 1.5, "Ge": -2.12}, "mean_basin_volumes_Å3": {"Y": 16.5, "Ru": 38.4, "Al": 9.3, "Ge": 32.1}}, "ground_state": {"method": "r²SCAN", "program": "our DFT code", "energy_above_hull_meV_per_atom": 0, "magnetic_order": "none"}, "run_times": {"this_property": ["Our DFT code, r²SCAN single point with Bader charges (9 atoms, 576 k-points): 21 s on 4 vCPUs (AMD EPYC)."]}}